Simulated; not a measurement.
{"film": "amorphous In–Ga–Zn oxide (In:Ga:Zn = 4:2:3)", "defect": "one H in an oxygen vacancy", "series": "Single H atoms in oxygen vacancies in amorphous In–Ga–Zn oxide (In:Ga:Zn = 4:2:3), from site to site", "method": "Plane-wave PAW DFT in our DFT code, at the one k-point (¼, ¼, ¼) and at the film's own fixed lattice. r²SCAN found the structures, with the middle of a smooth cutoff at 330 eV in the searches and then at 540 eV. HSE06, DD-PBE0 and HISS are single points at those structures, at 510 eV. DD-PBE0 has 1/ε∞ = 0.267 of exact exchange, by the film's calculated ε∞, and HISS is a double range-separated hybrid. An even number of electrons was relaxed without spin, and then tested for a lower magnetic state in r²SCAN, but in the hybrids only at saddles with a narrow gap. \"HSE06, relaxed\" is no single point, but has each structure converged again in HSE06. At each charge DFT relaxed starting structures about the site, and for a full shell that stayed there a learned potential proposed more. The lowest form at the site was taken, which needn't be the lowest in the cell. Where hops were searched, it then settled, step by step, into any lower minimum that it reaches with its electrons kept, either over less than 0.2 eV or, if that minimum is no hop away, by a way no higher than its lowest hop. Values are for the settled form unless they say otherwise. Only forms with the H on metal were searched, and a hydroxyl beside trapped electrons may lie lower. Further electrons count as the defect's if a metal within 4.2 Å of the H has a good share of them, so their trap may be a new bond beside it. Some starts at −1 moved metals or an O by 1 to 3 Å to make room for one, and how fast such a form arises is unknown. The learned potential followed up only the first round of those starts, and only where that gave a new or lower form. A hop moves an O or H by over 1.5 Å to another site, or changes what an H is bonded to. It keeps any trapped electrons at every minimum and saddle on its way, and in r²SCAN has a barrier back of at least 0.15 eV. Its barrier is r²SCAN's highest saddle over the start, with no zero-point energy or correction for images. Where it has several, those within 0.1 eV of that one were tested too, and some lower ones, as where its prefactor is large. Its rate adds the waiting time over any of them that lengthens the wait by a quarter or more in some method. An untested one may still be the slowest. A rate is along that one way, and counts no time in any minimum but the start. A hop's end may fall further. A single hop may be undone, so these aren't the activation energies of diffusion. Climbing-image nudged elastic bands (NEBs) ran towards the likeliest neighbouring minima. A saddle was sought at each hump, and any that converged was relaxed down both sides, until saddles, or NEBs with no hump, joined the two ends, or a few rounds had run. The lowest hops found are given, with each sort of end in turn. Rates are from harmonic transition-state theory with quantum modes and no thermal expansion, times Skodje and Truhlar's tunnelling factor for a parabolic barrier. A prefactor is one saddle's rate divided by exp(−barrier/kT), so it includes the zero-point energy, which the barrier leaves out. Every method's rate has r²SCAN's prefactor, in which any other mode within 15 cm⁻¹ of zero counts as 15. The modes are the whole cell's, at the lower cutoff. Structures and charges are r²SCAN's. In, Ga and Zn count as bonded to O within 2.65, 2.35 and 2.5 Å, and to H within 2.45, 2.2 and 2.25. A bond to O is broken or made if it passes that by 0.15 Å on both sides. Coordinates are in Å from the O, the vacant site, the H or the middle of two H.", "film's_making": "The film is modelled by 6 cubic, periodic and stoichiometric cells of 168 atoms, with no surface and no hydrogen of their own. A learned potential cooled each from a melt, at 10 K/ps from 1,900 to 700 K, at no pressure. 2 more of this film's cells were dropped for beginning to crystallise. r²SCAN relaxed the cells to zero pressure, though a cube keeps a shear stress of about 1 GPa, and aged them: it put a vacancy (neutral, and +2) or a proton at each O, or a hydride beside each metal atom, relaxed, undid that and relaxed again, and kept any form that was over 0.04 eV lower with no O–O or metal–metal bond. A wider search can still find lower ones. A sputtered or ALD film isn't made so, and its structure may differ.", "known_errors": "At 34 sites r²SCAN's search was repeated with twice the effort and another seed. Of their 50 lowest barriers, 37 stayed within 0.05 eV. The rest moved by a median of 24%, and three several-fold, mostly as the defect began in another form. At the full cutoff and with opposite finite differences, 12 hops' r²SCAN prefactors moved by 0.08 of a decade (root mean square; 20%), but the harmonic approximation itself wasn't tested. Converged again in cells eight times as large, in r²SCAN at the lower cutoff, 61 barriers moved by 0.10 eV (root mean square; 12% of their mean), and most where the defect rearranges the film widely. Nine more had saddles whose filled level lay over r²SCAN's conduction edge or within 0.3 eV of it, and at least four of those ionised. Even with their electrons kept at the defect, the nine fell by 25% on average (17% in HSE06 at those structures), and two by over 75%. At the same structures, 31 r²SCAN barriers differed in VASP by 0.05 eV (root mean square; 6%). Against the RPA at the same structures, 36 barriers of defects with H were on average 12% lower in r²SCAN, and 7 to 8% in HSE06 and DD-PBE0, while HISS's scattered by 12%. For 24 of bare vacancies, the root mean square difference was 5% in HSE06 and DD-PBE0, 10% in r²SCAN and 14% in HISS.", "lab_check": "We found no measured barrier or rate that is known to be this defect's, so these values are unchecked. Models of films' anneals and transistors' drift that were built on like calculations have missed their tests against measurements.", "cell": {"atoms": "In32 Ga16 Zn24 O96", "side_Å": 13.03, "film's_density_g/cm³": 6.04}, "site": "cell 6, site 136 (InGaZn), an O that was chosen at random, apart from its cell's others", "charges": [{"charge": "+1", "start": {"vacant_O_site_in_the_perfect_film": {"its_metals_(and_how_many_O_each_has)": "Ga at 1.80 Å (4 O), Zn at 2.01 Å (4 O), In at 2.06 Å (5 O)", "Bader_charge_e": -1.3, "electron's_potential_energy_over_the_mean_at_O_eV": -0.19}, "hydrogen_is": "H on metal", "hydrogen": [{"nearest_O_Å": 2.803, "its_metals": "Ga at 1.63 Å (3 O), In at 2.00 Å (4 O)", "Bader_charge_e": -0.45}]}, "search": "36 relaxations at neighbouring places, 25 NEBs and 32 saddles", "hops": [{"hop": "from H on metal to a hydroxyl", "saddles_on_the_way": 1, "H_moves_Å": [2.19], "film's_change": {"furthest_move": "O by 0.70 Å", "move_over_0.5_Å": "3 O", "bonds_broken": "1 Ga–O and 1 Zn–O", "bonds_made": "1 In–O, 2 Ga–O and 1 Zn–O"}, "saddle": {"its_unstable_mode_moves_most": "H", "hydrogen": [{"nearest_O_Å": 1.484, "its_metals": "Ga at 1.94 Å (3 O), In at 2.27 Å (4 O)", "Bader_charge_e": -0.08}], "atoms_within_3.5_Å_of_the_moving_H_xyz": "H 0.00 0.00 0.00; O 0.70 0.72 -1.09; Ga -1.79 -0.28 0.69; In 0.99 -0.22 2.04; Zn 0.24 -2.14 -1.19; In -0.62 2.41 -0.58; O -2.36 1.38 0.03; O 2.51 0.72 1.05; O 2.14 -1.89 -1.22; In 2.91 0.52 -1.00; O -2.72 -1.59 -0.19; In -0.03 0.51 -3.17; O -0.51 -1.65 -2.86; O 1.74 -2.21 2.00; O -0.50 -3.43 -0.02; O -0.20 1.01 3.34", "imaginary_wavenumber_cm⁻¹": 1274}, "end": {"hydrogen_is": "a hydroxyl", "hydrogen": [{"nearest_O_Å": 0.973, "next_O_Å": 2.17, "between_those_O_Å": 2.76, "nearest_O's_metals": "In at 2.25 Å (5 O), In at 2.25 Å (6 O), In at 2.26 Å (6 O)", "Bader_charge_e": 0.54}], "trapped_electrons": {"in_a_bond_whose_level_is_mixed_with_r²SCAN's_highest_valence_state,_or_lies_under_it": "In with 4 O (and gains 0.56 e), Ga with 3 O (and gains 0.63 e)", "closest_of_those_metals": "In–Ga at 2.73 Å, against 3.45 in the perfect film"}}, "end_over_the_start_eV": {"r²SCAN": -0.25, "HSE06": -0.32, "DD-PBE0": -0.31, "HISS": -0.22, "HSE06, relaxed": -0.29}, "barrier_eV": {"r²SCAN": 0.99, "HSE06": 1.09, "DD-PBE0": 1.12, "HISS": 1.38, "HSE06, relaxed": 1.11}, "barrier's_range_across_methods": {"eV": 0.38, "percent_of_their_mean": 34}, "zero-point_change_eV": -0.1, "rates": {"100 °C": {"prefactor_THz": 600.0, "log10_of_the_rate_per_second": {"r²SCAN": 1.4, "HSE06": 0.0, "DD-PBE0": -0.4, "HISS": -3.8, "HSE06, relaxed": -0.1}, "range_in_decades": 5.2, "H's_rate_over_D's": 4.2}, "250 °C": {"prefactor_THz": 160.0, "log10_of_the_rate_per_second": {"r²SCAN": 4.6, "HSE06": 3.7, "DD-PBE0": 3.4, "HISS": 1.0, "HSE06, relaxed": 3.6}, "range_in_decades": 3.7, "H's_rate_over_D's": 2.3}, "400 °C": {"prefactor_THz": 98.0, "log10_of_the_rate_per_second": {"r²SCAN": 6.6, "HSE06": 5.8, "DD-PBE0": 5.6, "HISS": 3.7, "HSE06, relaxed": 5.7}, "range_in_decades": 2.9, "H's_rate_over_D's": 1.9}}}, {"hop": "from H on metal to a hydroxyl", "saddles_on_the_way": 1, "H_moves_Å": [3.47], "film's_change": {"furthest_move": "O by 0.72 Å", "move_over_0.5_Å": "3 O and 1 Zn", "bonds_broken": "1 Zn–O", "bonds_made": "2 Ga–O and 2 Zn–O"}, "saddle": {"its_unstable_mode_moves_most": "H", "hydrogen": [{"nearest_O_Å": 1.453, "its_metals": "Ga at 1.87 Å (3 O), Zn at 2.18 Å (3 O)", "Bader_charge_e": -0.02}], "atoms_within_3.5_Å_of_the_moving_H_xyz": "H 0.00 0.00 0.00; O 0.09 -1.31 -0.61; Ga -1.28 1.35 0.12; Zn 0.87 -0.19 -1.99; O -2.29 0.16 -0.87; In 1.48 1.52 1.31; Zn 1.08 -1.90 1.25; In -2.07 -1.67 0.07; O 2.34 -0.44 1.35; O -0.79 -2.41 1.63; O -2.38 1.68 1.62; O 2.75 -0.12 -1.95; O 1.36 2.55 -1.98; O -1.61 3.05 -0.56", "imaginary_wavenumber_cm⁻¹": 1283}, "end": {"hydrogen_is": "a hydroxyl", "hydrogen": [{"nearest_O_Å": 0.975, "next_O_Å": 2.24, "between_those_O_Å": 2.83, "nearest_O's_metals": "Zn at 2.02 Å (4 O), Zn at 2.12 Å (4 O), In at 2.22 Å (5 O)", "Bader_charge_e": 0.58}], "trapped_electrons": {"in_a_bond_whose_level_is_mixed_with_r²SCAN's_highest_valence_state,_or_lies_under_it": "In with 4 O (and gains 0.54 e), Ga with 3 O (and gains 0.64 e)", "closest_of_those_metals": "In–Ga at 2.73 Å, against 3.45 in the perfect film"}}, "end_over_the_start_eV": {"r²SCAN": -0.31, "HSE06": -0.35, "DD-PBE0": -0.34, "HISS": -0.19, "HSE06, relaxed": -0.33}, "barrier_eV": {"r²SCAN": 1.29, "HSE06": 1.41, "DD-PBE0": 1.45, "HISS": 1.73, "HSE06, relaxed": 1.43}, "barrier's_range_across_methods": {"eV": 0.43, "percent_of_their_mean": 30}, "zero-point_change_eV": -0.12, "rates": {"100 °C": {"prefactor_THz": 2600.0, "log10_of_the_rate_per_second": {"r²SCAN": -2.0, "HSE06": -3.6, "DD-PBE0": -4.1, "HISS": -7.9, "HSE06, relaxed": -3.8}, "range_in_decades": 5.9, "H's_rate_over_D's": 4.1}, "250 °C": {"prefactor_THz": 670.0, "log10_of_the_rate_per_second": {"r²SCAN": 2.4, "HSE06": 1.2, "DD-PBE0": 0.9, "HISS": -1.8, "HSE06, relaxed": 1.1}, "range_in_decades": 4.2, "H's_rate_over_D's": 2.3}, "400 °C": {"prefactor_THz": 400.0, "log10_of_the_rate_per_second": {"r²SCAN": 4.9, "HSE06": 4.0, "DD-PBE0": 3.8, "HISS": 1.7, "HSE06, relaxed": 3.9}, "range_in_decades": 3.2, "H's_rate_over_D's": 1.8}}}, {"hop": "from H on metal to a hydroxyl", "saddles_on_the_way": 1, "H_moves_Å": [2.47], "film's_change": {"furthest_move": "O by 0.80 Å", "move_over_0.5_Å": "2 O and 1 In", "bonds_broken": "1 In–O", "bonds_made": "1 Ga–O"}, "saddle": {"its_unstable_mode_moves_most": "H", "hydrogen": [{"nearest_O_Å": 1.615, "its_metals": "Ga at 1.85 Å (3 O), In at 1.87 Å (3 O)", "Bader_charge_e": -0.16}], "atoms_within_3.5_Å_of_the_moving_H_xyz": "H 0.00 0.00 0.00; O 0.13 1.04 1.23; Ga -1.34 -0.61 -1.12; In 1.66 -0.82 -0.23; O -2.46 -0.36 0.34; O -1.70 1.03 -1.90; In -1.79 0.34 2.20; O 2.24 -0.69 1.77; Ga 1.63 0.93 2.33; In 0.07 1.96 -2.60; Ga -0.32 3.19 0.76; Zn -2.84 1.64 -0.39; O 3.15 0.30 -0.99; O 0.55 3.16 -0.88; O -2.03 2.58 1.08", "imaginary_wavenumber_cm⁻¹": 1069}, "end": {"hydrogen_is": "a hydroxyl", "hydrogen": [{"nearest_O_Å": 0.966, "next_O_Å": 2.73, "between_those_O_Å": 3.05, "nearest_O's_metals": "Ga at 1.90 Å (4 O), In at 2.36 Å (5 O)", "Bader_charge_e": 0.53}], "trapped_electrons": {"in_a_bond_whose_level_is_mixed_with_r²SCAN's_highest_valence_state,_or_lies_under_it": "In with 3 O (and gains 0.67 e), Ga with 3 O (and gains 0.56 e)", "closest_of_those_metals": "In–Ga at 2.75 Å, against 3.45 in the perfect film"}}, "end_over_the_start_eV": {"r²SCAN": -0.26, "HSE06": -0.33, "DD-PBE0": -0.32, "HISS": -0.21, "HSE06, relaxed": -0.3}, "barrier_eV": {"r²SCAN": 1.39, "HSE06": 1.49, "DD-PBE0": 1.52, "HISS": 1.74, "HSE06, relaxed": 1.52}, "barrier's_range_across_methods": {"eV": 0.35, "percent_of_their_mean": 23}, "zero-point_change_eV": -0.09, "rates": {"100 °C": {"prefactor_THz": 200.0, "log10_of_the_rate_per_second": {"r²SCAN": -4.5, "HSE06": -5.9, "DD-PBE0": -6.3, "HISS": -9.2, "HSE06, relaxed": -6.2}, "range_in_decades": 4.7, "H's_rate_over_D's": 2.7}, "250 °C": {"prefactor_THz": 82.0, "log10_of_the_rate_per_second": {"r²SCAN": 0.5, "HSE06": -0.5, "DD-PBE0": -0.8, "HISS": -2.9, "HSE06, relaxed": -0.7}, "range_in_decades": 3.3, "H's_rate_over_D's": 1.9}, "400 °C": {"prefactor_THz": 57.0, "log10_of_the_rate_per_second": {"r²SCAN": 3.3, "HSE06": 2.6, "DD-PBE0": 2.4, "HISS": 0.7, "HSE06, relaxed": 2.4}, "range_in_decades": 2.6, "H's_rate_over_D's": 1.7}}}]}], "note_on_the_runs": "A run of rough relaxations has up to four, with the time of all and the steps of the longest.", "run_times": ["rough r²SCAN relaxations of a search, in our DFT code, 9 runs (168 atoms): 385 to 600 s each on 8 vCPUs (AMD EPYC, Intel Xeon).", "rough r²SCAN bands, with their saddles and descents, in our DFT code, 25 runs (168 atoms): 231 to 1,816 s each on 8 vCPUs (AMD EPYC, Intel Xeon).", "r²SCAN saddle search and single point, in our DFT code, 3 runs (168 atoms): 268 to 357 s each on 8 vCPUs (AMD EPYC).", "single points in HSE06, DD-PBE0, HISS, with the search for lower states, in our DFT code, 6 runs (168 atoms): 44 to 54 s each on one H200.", "HSE06 saddle search and single point, in our DFT code, 2 runs (168 atoms): 28 to 42 s each on one H200.", "r²SCAN relaxation and single point, in our DFT code, 3 runs (168 atoms): 187 to 272 s each on 8 vCPUs (AMD EPYC, Intel Xeon).", "HSE06 relaxation and single point, in our DFT code, 3 runs (168 atoms): 22 to 38 s each on one H200.", "the whole cell's rough r²SCAN force constants, by finite differences, in our DFT code, 4 runs (168 atoms): 171 to 218 s each on one H200.", "HSE06 saddle search and single point, in our DFT code (168 atoms): 36 s on one H100."]}